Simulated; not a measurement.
{"material": "Pnma Cr₃C₂(001) on Pbcn CaNb₂O₆(100)", "family": "metals on semiconductors and insulators", "design": {"substrate": "CaNb2O6", "film": "Cr3C2", "fit": 1}, "method": "One abrupt interface between two stoichiometric slabs in vacuum, at 0 K, with the film strained to the substrate. Indices are on the axes of each space group's standard setting. Each crystal was relaxed beforehand in r²SCAN+rVV10 in VASP. The learned potential PET-MAD ranked its faces and endings, and with D3 chose the arrangement, and but for magnetic metals and some other magnets set the film's thinning and inner displacements and each slab's far face, which DFT holds as they are. r²SCAN+rVV10 in our DFT code (PAW, 480 eV, dipole correction) relaxed up to 6 Å on each side of the interface, and the same atoms of each slab alone, for up to three pairs of endings. The values are those of the pair with the highest work of separation less the cost of its two cuts, which is the potential's less what the bare slabs gain in DFT. Band edges are those of the unstrained bulk crystals in HSE06, plus any spin–orbit shift from r²SCAN in VASP, lined up by the atoms' potentials in each slab's middle, and followed to the interface along any field there.", "check_against_measurements": {"summary": "The barriers were compared with published measurements on 249 pairs, whatever face was measured and with a pair's two barriers related by its measured gap, and were 0.45 eV off for electrons and 0.53 for holes (root mean square), with the largest misses on wide gaps. Their differences between two substrates under one metal beat predicting none, though for electrons only narrowly without the gaps of over 5 eV, but those between two metals on one substrate didn't: they were 0.44 eV off against 0.38, though 70% of those measured at 0.2 eV or more had the right sign. The works were compared with those of 62 pairs, mostly from liquid drops on ceramics or glass and then raised by 28% (the median by which the solid metals' calculated surface energies exceed their liquids' measured surface tensions), and were 0.76 J/m² too high on average, most of all on nitrides, SiC and diamond, and their differences were worse than predicting none (1.04 against 0.54 J/m²). The dipole is unchecked. Where two metals' barriers were calculated to differ by 0.65 eV or more, the measured difference was typically a third of that, so a ranking of metals is the calculation's, and may not hold in real contacts. The 25 electron barriers that were calculated at 0.6 eV or less, with 1.5 eV or more for holes, were 0.5 eV too low on average. About a fifth of the library was added after this comparison: most of its magnets, ordered alloys and semimetals, every crystal of over 24 atoms, and those with Pr, Nd or a noble gas. Eleven electron barriers with those metals, seven of them Cr's, were then 0.77 eV off, or 0.43 without Cr on BN, which was 2.2 eV too low. Three more were stopped unfinished.", "properties": {"electron barrier": {"bar": "missed, with an error in a change of substrate of 0.63 eV, against a bar of 0.40 and 1.31 for predicting no change", "least_change_taken_as_resolved": "0.65 eV"}, "hole barrier": {"bar": "missed, with an error in a change of substrate of 0.80 eV, against a bar of 0.40 and 1.71 for predicting no change", "least_change_taken_as_resolved": "0.8 eV"}}, "failed": {"a barrier's change between two metals on one substrate": "an error of 0.44 eV, against a bar of 0.40 and 0.38 for predicting no change", "work of separation": "an error in a change of 1.04 J/m², against a bar of 0.45 and 0.54 for predicting no change"}}, "known_limit": "Against measurements of liquid metals on crystals with a gap, this method's works of separation did worse than predicting no change. They are those of ideal, clean faces, and can be many times the measured ones, above all on diamond, SiC and nitrides.", "warnings": ["Cr₃C₂ is taken to have no magnetic order, and so has no spin here, whether or not r²SCAN would give it a moment.", "Only those faces of CaNb₂O₆ that have small cells were tried, so it may have one of lower energy.", "Nothing tests how far the two crystals would react in time, or whether this interface could be grown. Other faces, endings or oxygen contents can give very different values."], "caution": "Some of these results are doubtful; see the notes after them.", "substrate": {"formula": "CaNb2O6", "space_group": "Pbcn", "lattice_lengths_A": [14.981, 5.737, 5.206], "face": "(100)", "cells_in_the_ending": 1, "outer_planes_before_relaxing": "Ca, O₄ at 1.4 Å, Nb₂ at 2.5 Å (the cut goes through a plane of Ca₂, and leaves it partly filled, with Ca)", "on_the_relaxed_bare_face": "each element's outermost atom lies at a depth of 0.0 Å for Ca, 0.8 Å for O and 2.0 Å for Nb", "hse06_gap_eV": 5.28, "r2scan_rvv10_gap_without_spin_orbit_coupling_eV": 4.18, "spin_orbit_coupling_included": true, "bare_ionisation_energy_eV": 4.62, "bare_electron_affinity_eV": -0.66}, "film": {"formula": "Cr3C2", "space_group": "Pnma", "lattice_lengths_A": [5.432, 2.79, 11.383], "face": "(001)", "cells_in_the_ending": 1, "outer_planes_before_relaxing": "Cr, CrC at 0.4 Å, CrC at 1.8 Å, Cr at 2.2 Å", "on_the_relaxed_bare_face": "each element's outermost atom lies at a depth of 0.0 Å for Cr and 0.4 Å for C", "note": "The lattice lengths are the unstrained crystal's, and the bare levels the strained film's.", "bare_work_function_eV": 4.81}, "fit": "2 cells of Cr₃C₂(001) on 1 of CaNb₂O₆(100), with [100] along [001], in 29.9 Å² and 94 atoms; the film is strained by +2.8% and −4.2% in the plane and +0.9% along its normal", "values": {"electron_barrier_eV": 1.01, "hole_barrier_eV": 4.27, "work_of_separation_J_per_m2": 1.87, "shortest_distance_across_A": 1.78, "interface_dipole_eV": 4.46}, "standard_errors": {}, "definitions": {"electron_barrier_eV": "The substrate's conduction edge less the Fermi level.", "hole_barrier_eV": "The Fermi level less the substrate's valence edge.", "work_of_separation_J_per_m2": "The energy to part the interface into two relaxed slabs, with the film still strained.", "shortest_distance_across_A": "The shortest distance between an atom of the substrate and one of the film.", "interface_dipole_eV": "How far joining raises the film's levels against the substrate's, from where a common vacuum level puts them."}, "search": ["the learned potential PET-MAD, with D3's dispersion, relaxed 48 placings of 2 pairs of endings, and has a work of separation of 1.88 J/m² for this one", "CaNb₂O₆ ends, before relaxing and in one cell of its face, in Ca, O₄ at 1.4 Å, Nb₂ at 2.5 Å (the cut goes through a plane of Ca₂, and leaves it partly filled, with Ca)", "Cr₃C₂ ends, before relaxing and in one cell of its face, in Cr, CrC at 0.4 Å, CrC at 1.8 Å, Cr at 2.2 Å"], "other_endings": ["in the same DFT with Cr₃C₂ ending in CrC, CrC at 0.9 Å, Cr at 2.3 Å, CrC at 2.7 Å, which ranks 1.02 J/m² behind: electron barrier 1.51 eV, hole barrier 3.77 eV, dipole +3.57 eV and work of separation 0.82 J/m², with a bare work function of 4.42 eV for Cr₃C₂ and Cr–O nearest across (its joined cell's furthest atom, of Ca, moved 0.66 Å)"], "bonding": "shortest distance across 1.78 Å (Cr–O, the film's atom first); contacts within 1.17 times their covalent radii and 0.7 Å of both atoms' shortest: Cr–O 13.4 per nm² at 1.78–1.92 Å", "structure": {"cell_A": [[5.206, 0.0, 0.0], [0.0, 5.737, 0.0], [0.0, 0.0, 46.08]], "symbols": "Ca O O O O Nb Nb O O O O Nb Nb O O O O Ca Ca O O O O Nb Nb O O O O Nb Nb O O O O Ca Ca O O O O Nb Nb O O O O Nb Nb O O O O Ca C Cr Cr C Cr Cr C C Cr Cr C Cr Cr C Cr Cr C C Cr Cr C Cr Cr C Cr Cr C C Cr Cr C Cr Cr C Cr Cr C C Cr Cr", "substrate_atoms": 54, "positions_from_the_learned_potential_A": [[3.98, 4.19, 6.81], [3.17, 2.34, 7.59], [0.58, 3.45, 7.73], [5.06, 0.3, 7.8], [2.55, 5.35, 7.89], [3.65, 1.12, 8.78], [1.05, 4.71, 8.89], [1.94, 0.84, 9.98], [4.55, 4.96, 10.03], [4.55, 2.09, 10.2], [1.95, 3.67, 10.25], [1.04, 1.8, 11.39], [3.65, 3.94, 11.4], [2.54, 2.48, 12.39], [5.15, 3.26, 12.39], [0.49, 0.54, 12.54], [3.09, 5.2, 12.54], [3.9, 1.29, 13.87], [1.3, 4.45, 13.87], [4.72, 5.2, 15.19], [2.11, 0.54, 15.19], [2.66, 3.26, 15.35], [0.06, 2.48, 15.35], [4.16, 3.94, 16.34], [1.56, 1.79, 16.34], [0.65, 3.66, 17.5], [3.25, 2.08, 17.5], [3.25, 4.95, 17.72], [0.65, 0.79, 17.72], [1.56, 4.66, 18.88], [4.16, 1.07, 18.88], [0.06, 5.35, 19.88], [2.66, 0.39, 19.88], [2.11, 3.41, 20.03], [4.72, 2.33, 20.03], [1.3, 1.58, 21.36], [3.9, 4.16, 21.36], [3.09, 2.33, 22.69], [0.49, 3.41, 22.69], [5.15, 0.39, 22.84], [2.54, 5.35, 22.84], [3.56, 1.08, 23.85], [1.0, 4.73, 23.75], [1.98, 0.89, 25.07], [4.7, 5.03, 25.09], [4.61, 2.1, 25.14], [2.02, 3.8, 25.28], [1.01, 2.31, 26.35], [3.98, 3.72, 26.35], [2.84, 2.46, 27.45], [0.28, 3.69, 27.7], [0.39, 1.24, 27.77], [3.49, 5.19, 27.6], [1.48, 5.32, 26.94], [0.42, 2.42, 39.27], [1.75, 0.98, 39.13], [4.44, 0.98, 38.7], [2.97, 2.42, 38.43], [0.84, 2.42, 37.21], [2.77, 0.98, 36.9], [4.72, 0.98, 36.69], [2.23, 2.42, 35.55], [4.2, 2.42, 35.34], [0.95, 0.99, 34.94], [4.09, 0.99, 33.82], [2.56, 2.42, 33.52], [5.16, 2.42, 32.96], [1.48, 0.98, 32.69], [3.56, 1.0, 31.54], [1.58, 2.42, 31.15], [4.82, 2.42, 30.88], [2.22, 0.97, 29.93], [0.22, 1.02, 29.61], [3.32, 2.42, 29.27], [0.42, 5.28, 39.27], [1.75, 3.85, 39.13], [4.44, 3.85, 38.7], [2.97, 5.28, 38.43], [0.84, 5.29, 37.21], [2.77, 3.85, 36.9], [4.72, 3.85, 36.69], [2.23, 5.29, 35.55], [4.2, 5.29, 35.34], [0.95, 3.85, 34.94], [4.09, 3.85, 33.82], [2.56, 5.29, 33.52], [5.15, 5.29, 32.96], [1.48, 3.85, 32.69], [3.56, 3.84, 31.53], [1.57, 5.29, 31.14], [4.84, 5.29, 30.88], [2.21, 3.86, 29.92], [0.22, 3.82, 29.63], [3.44, 5.28, 29.38]], "relaxed_positions_A": [[3.98, 4.19, 6.81], [3.17, 2.34, 7.59], [0.58, 3.45, 7.73], [5.06, 0.3, 7.8], [2.55, 5.35, 7.89], [3.65, 1.12, 8.78], [1.05, 4.71, 8.89], [1.94, 0.84, 9.98], [4.55, 4.96, 10.03], [4.55, 2.09, 10.2], [1.95, 3.67, 10.25], [1.04, 1.8, 11.39], [3.65, 3.94, 11.4], [2.54, 2.48, 12.39], [5.15, 3.26, 12.39], [0.49, 0.54, 12.54], [3.09, 5.2, 12.54], [3.9, 1.29, 13.87], [1.3, 4.45, 13.87], [4.72, 5.2, 15.19], [2.11, 0.54, 15.19], [2.66, 3.26, 15.35], [0.06, 2.48, 15.35], [4.16, 3.94, 16.34], [1.56, 1.79, 16.34], [0.65, 3.66, 17.5], [3.25, 2.08, 17.5], [3.25, 4.95, 17.72], [0.65, 0.79, 17.72], [1.56, 4.66, 18.88], [4.16, 1.07, 18.88], [0.06, 5.35, 19.88], [2.66, 0.39, 19.88], [2.11, 3.41, 20.03], [4.72, 2.33, 20.03], [1.3, 1.58, 21.36], [3.9, 4.16, 21.36], [3.09, 2.33, 22.69], [0.49, 3.41, 22.69], [5.15, 0.39, 22.84], [2.54, 5.35, 22.84], [3.57, 1.08, 23.87], [1.01, 4.73, 23.77], [1.98, 0.88, 25.05], [4.7, 5.02, 25.1], [4.61, 2.1, 25.14], [2.02, 3.8, 25.28], [1.02, 2.32, 26.35], [3.98, 3.7, 26.41], [2.85, 2.46, 27.47], [0.3, 3.7, 27.72], [0.37, 1.24, 27.76], [3.49, 5.22, 27.63], [1.48, 5.33, 26.92], [0.4, 2.43, 39.3], [1.73, 1.0, 39.16], [4.42, 1.0, 38.73], [2.95, 2.43, 38.46], [0.82, 2.43, 37.24], [2.75, 1.0, 36.92], [4.7, 1.0, 36.72], [2.2, 2.43, 35.58], [4.18, 2.43, 35.36], [0.93, 1.0, 34.96], [4.08, 1.0, 33.85], [2.56, 2.44, 33.56], [5.14, 2.44, 32.99], [1.47, 1.0, 32.72], [3.57, 1.0, 31.58], [1.54, 2.42, 31.19], [4.8, 2.43, 30.83], [2.23, 0.99, 29.99], [0.22, 1.01, 29.61], [3.29, 2.43, 29.34], [0.4, 5.3, 39.3], [1.73, 3.87, 39.16], [4.42, 3.87, 38.73], [2.95, 5.3, 38.46], [0.82, 5.3, 37.24], [2.75, 3.87, 36.92], [4.7, 3.87, 36.72], [2.2, 5.3, 35.58], [4.18, 5.3, 35.36], [0.93, 3.87, 34.96], [4.08, 3.87, 33.85], [2.55, 5.3, 33.56], [5.14, 5.3, 32.99], [1.47, 3.86, 32.72], [3.57, 3.87, 31.56], [1.56, 5.31, 31.21], [4.83, 5.3, 30.88], [2.22, 3.88, 30.0], [0.24, 3.87, 29.63], [3.39, 5.3, 29.4]], "largest_force_eV_per_A": 0.021}, "notes_on_the_results": {"warnings": ["The slab of CaNb₂O₆ carries a field, by which its levels are put 0.31 eV lower at the interface than in its middle. The values are less sure for that.", "CaNb₂O₆'s bare levels, and so the dipole, are those of its partly filled plane, and may be far from a real surface's. So may the line-up, where the crystals hardly bond.", "The joined cell has rearranged, moving an atom of Ca in CaNb₂O₆ by 2.1 Å, and another search could end elsewhere."]}, "run_times": ["structure search with the learned potential PET-MAD and D3 (94 atoms): 307 s on 16 vCPUs (AMD EPYC).", "r²SCAN+rVV10 potentials and edges of a bulk crystal in our DFT code (36 atoms): 12 s on 16 vCPUs (AMD EPYC).", "HSE06 band edges of a bulk crystal in our DFT code (36 atoms): 21 s on 60 vCPUs (AMD EPYC).", "r²SCAN+rVV10 relaxation of a slab in our DFT code (94 atoms): 4,539 s on 16 vCPUs (Intel Xeon).", "r²SCAN+rVV10 single point of a slab in our DFT code (94 atoms): 1,670 s on 16 vCPUs (Intel Xeon).", "r²SCAN+rVV10 relaxation of a slab in our DFT code, 4 runs (40 to 94 atoms): 48 to 913 s each on 16 vCPUs (Intel Xeon).", "r²SCAN+rVV10 single point of a slab in our DFT code, 4 runs (40 to 94 atoms): 29 to 280 s each on 16 vCPUs (Intel Xeon)."]}